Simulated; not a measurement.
{"material": "Pm-3m RuAl(110) on P6₃/mmc BaAgSb(11-20)", "family": "metals on semiconductors and insulators", "design": {"substrate": "BaAgSb", "film": "RuAl", "fit": 1}, "method": "One abrupt interface between two stoichiometric slabs in vacuum, at 0 K, with the film strained to the substrate. Indices are on the axes of each space group's standard setting. Each crystal was relaxed beforehand in r²SCAN+rVV10 in VASP. The learned potential PET-MAD ranked its faces and endings, and with D3 chose the arrangement, and but for magnetic metals and some other magnets set the film's thinning and inner displacements and each slab's far face, which DFT holds as they are. r²SCAN+rVV10 in our DFT code (PAW, 480 eV, dipole correction) relaxed up to 6 Å on each side of the interface, and the same atoms of each slab alone, for up to three pairs of endings. The values are those of the pair with the highest work of separation less the cost of its two cuts, which is the potential's less what the bare slabs gain in DFT. Band edges are those of the unstrained bulk crystals in HSE06, plus any spin–orbit shift from r²SCAN in VASP, lined up by the atoms' potentials in each slab's middle, and followed to the interface along any field there.", "check_against_measurements": {"summary": "The barriers were compared with published measurements on 249 pairs, whatever face was measured and with a pair's two barriers related by its measured gap, and were 0.45 eV off for electrons and 0.53 for holes (root mean square), with the largest misses on wide gaps. Their differences between two substrates under one metal beat predicting none, though for electrons only narrowly without the gaps of over 5 eV, but those between two metals on one substrate didn't: they were 0.44 eV off against 0.38, though 70% of those measured at 0.2 eV or more had the right sign. The works were compared with those of 62 pairs, mostly from liquid drops on ceramics or glass and then raised by 28% (the median by which the solid metals' calculated surface energies exceed their liquids' measured surface tensions), and were 0.76 J/m² too high on average, most of all on nitrides, SiC and diamond, and their differences were worse than predicting none (1.04 against 0.54 J/m²). The dipole is unchecked. Where two metals' barriers were calculated to differ by 0.65 eV or more, the measured difference was typically a third of that, so a ranking of metals is the calculation's, and may not hold in real contacts. The 25 electron barriers that were calculated at 0.6 eV or less, with 1.5 eV or more for holes, were 0.5 eV too low on average. About a fifth of the library was added after this comparison: most of its magnets, ordered alloys and semimetals, every crystal of over 24 atoms, and those with Pr, Nd or a noble gas. Eleven electron barriers with those metals, seven of them Cr's, were then 0.77 eV off, or 0.43 without Cr on BN, which was 2.2 eV too low. Three more were stopped unfinished.", "properties": {"electron barrier": {"bar": "missed, with an error in a change of substrate of 0.63 eV, against a bar of 0.40 and 1.31 for predicting no change", "least_change_taken_as_resolved": "0.65 eV"}, "hole barrier": {"bar": "missed, with an error in a change of substrate of 0.80 eV, against a bar of 0.40 and 1.71 for predicting no change", "least_change_taken_as_resolved": "0.8 eV"}}, "failed": {"a barrier's change between two metals on one substrate": "an error of 0.44 eV, against a bar of 0.40 and 0.38 for predicting no change", "work of separation": "an error in a change of 1.04 J/m², against a bar of 0.45 and 0.54 for predicting no change"}}, "known_limit": "Against measurements of liquid metals on crystals with a gap, this method's works of separation did worse than predicting no change. They are those of ideal, clean faces, and can be many times the measured ones, above all on diamond, SiC and nitrides.", "warnings": ["Nothing tests how far the two crystals would react in time, or whether this interface could be grown. Other faces, endings or oxygen contents can give very different values."], "caution": "Some of these results are doubtful; see the notes after them.", "substrate": {"formula": "BaAgSb", "space_group": "P6_3/mmc", "lattice_lengths_A": [4.844, 4.844, 9.208], "face": "(11-20)", "cells_in_the_ending": 1, "outer_planes_before_relaxing": "Ba₂Ag₂Sb₂, Ba₂Ag₂Sb₂ at 2.4 Å", "on_the_relaxed_bare_face": "each element's outermost atom lies at a depth of 0.0 Å for Sb, 0.2 Å for Ba and 0.4 Å for Ag", "hse06_gap_eV": 0.35, "r2scan_rvv10_gap_without_spin_orbit_coupling_eV": 0.26, "spin_orbit_coupling_included": true, "bare_ionisation_energy_eV": 3.38, "bare_electron_affinity_eV": 3.02}, "film": {"formula": "RuAl", "space_group": "Pm-3m", "lattice_lengths_A": [2.979, 2.979, 2.979], "face": "(110)", "cells_in_the_ending": 1, "outer_planes_before_relaxing": "RuAl, RuAl at 2.1 Å", "on_the_relaxed_bare_face": "each element's outermost atom lies at a depth of 0.0 Å for Ru and 0.0 Å for Al", "note": "The lattice lengths are the unstrained crystal's, and the bare levels the strained film's.", "bare_work_function_eV": 4.83}, "fit": "6 cells of RuAl(110) on 1 of BaAgSb(11-20), with [1-10] along [1-100], in 77.3 Å² and 132 atoms; the film is strained by +3.0% and −0.4% in the plane and −0.9% along its normal", "values": {"electron_barrier_eV": 0.33, "hole_barrier_eV": 0.03, "work_of_separation_J_per_m2": 2.0, "shortest_distance_across_A": 2.59, "interface_dipole_eV": 1.48}, "standard_errors": {"electron_barrier_eV": 0.2, "hole_barrier_eV": 0.2, "interface_dipole_eV": 0.2}, "definitions": {"electron_barrier_eV": "The substrate's conduction edge less the Fermi level.", "hole_barrier_eV": "The Fermi level less the substrate's valence edge.", "work_of_separation_J_per_m2": "The energy to part the interface into two relaxed slabs, with the film still strained.", "shortest_distance_across_A": "The shortest distance between an atom of the substrate and one of the film.", "interface_dipole_eV": "How far joining raises the film's levels against the substrate's, from where a common vacuum level puts them.", "standard_errors": "Rough allowances for tied endings, a field in a slab, charge in r²SCAN's bands or a semimetal's gap on the k-mesh. They aren't statistical, and leave out the method's own error."}, "search": ["the learned potential PET-MAD, with D3's dispersion, relaxed 32 placings, and has a work of separation of 2.04 J/m² for this one", "BaAgSb ends, before relaxing and in one cell of its face, in Ba₂Ag₂Sb₂, Ba₂Ag₂Sb₂ at 2.4 Å", "RuAl ends, before relaxing and in one cell of its face, in RuAl, RuAl at 2.1 Å"], "other_endings": [], "bonding": "shortest distance across 2.59 Å (Ru–Ba, the film's atom first); contacts within 1.17 times their covalent radii and 0.7 Å of both atoms' shortest: Ru–Ba 3.9 per nm² at 2.59–3.31 Å, Al–Ag 3.9 per nm² at 2.59–2.92 Å, Ru–Sb 5.2 per nm² at 2.64–2.97 Å, Ru–Ag 5.2 per nm² at 2.70–3.02 Å, Al–Sb 3.9 per nm² at 2.73–2.87 Å, Al–Ba 1.3 per nm² at 3.15 Å", "structure": {"cell_A": [[8.39, 0.0, 0.0], [0.0, 9.208, 0.0], [0.0, 0.0, 48.0]], "symbols": "Ba Ba Ag Ag Sb Sb Ba Ba Ag Ag Sb Sb Ba Ba Ag Ag Sb Sb Ba Ba Ag Ag Sb Sb Ba Ba Ag Ag Sb Sb Ba Ba Ag Ag Sb Sb Ba Ba Ag Ag Sb Sb Ba Ba Ag Ag Sb Sb Ba Ba Ag Ag Sb Sb Ba Ba Ag Ag Sb Sb Ru Al Ru Al Ru Al Ru Al Ru Al Ru Al Ru Al Ru Al Ru Al Ru Al Ru Al Ru Al Ru Al Ru Al Ru Al Ru Al Ru Al Ru Al Ru Al Ru Al Ru Al Ru Al Ru Al Ru Al Ru Al Ru Al Ru Al Ru Al Ru Al Ru Al Ru Al Ru Al Ru Al Ru Al Ru Al Ru Al", "substrate_atoms": 60, "positions_from_the_learned_potential_A": [[4.2, 9.21, 6.88], [4.19, 4.61, 6.88], [1.06, 2.3, 7.14], [7.33, 6.89, 7.14], [1.6, 6.9, 6.7], [6.8, 2.31, 6.7], [8.39, 9.21, 9.23], [8.39, 4.6, 9.24], [5.69, 2.3, 9.23], [2.7, 6.91, 9.23], [5.54, 6.91, 9.22], [2.85, 2.3, 9.22], [4.2, 0.0, 11.67], [4.2, 4.6, 11.67], [1.4, 2.3, 11.67], [6.99, 6.91, 11.67], [1.4, 6.91, 11.67], [6.99, 2.3, 11.67], [8.39, 0.0, 14.09], [8.39, 4.6, 14.09], [5.59, 2.3, 14.09], [2.8, 6.91, 14.09], [5.59, 6.91, 14.09], [2.8, 2.3, 14.09], [4.2, 0.0, 16.51], [4.2, 4.6, 16.51], [1.4, 2.3, 16.51], [6.99, 6.91, 16.51], [1.4, 6.91, 16.51], [6.99, 2.3, 16.51], [8.39, 0.0, 18.93], [8.39, 4.6, 18.93], [5.59, 2.3, 18.93], [2.8, 6.91, 18.93], [5.59, 6.91, 18.93], [2.8, 2.3, 18.93], [4.2, 0.0, 21.35], [4.2, 4.6, 21.35], [1.4, 2.3, 21.35], [6.99, 6.91, 21.35], [1.4, 6.91, 21.35], [6.99, 2.3, 21.35], [8.39, 0.0, 23.78], [8.39, 4.6, 23.78], [5.59, 2.3, 23.78], [2.8, 6.91, 23.78], [5.59, 6.91, 23.78], [2.8, 2.3, 23.78], [4.07, 0.03, 26.15], [4.28, 4.61, 26.27], [1.38, 2.39, 26.15], [6.98, 7.1, 26.2], [1.44, 6.81, 26.18], [6.95, 2.16, 26.19], [0.35, 9.19, 28.45], [8.08, 4.69, 28.27], [5.69, 1.65, 28.61], [2.67, 6.29, 28.76], [5.37, 7.34, 28.65], [2.65, 2.8, 28.73], [6.94, 5.97, 41.3], [4.84, 7.51, 41.26], [4.84, 5.97, 39.22], [6.94, 7.51, 39.26], [6.94, 5.97, 37.17], [4.84, 7.51, 37.16], [4.84, 5.98, 35.08], [6.93, 7.52, 35.1], [6.92, 5.97, 33.06], [4.84, 7.51, 32.93], [4.85, 5.96, 30.81], [6.97, 7.46, 31.04], [2.74, 5.97, 41.3], [0.64, 7.51, 41.26], [0.64, 5.97, 39.22], [2.74, 7.51, 39.26], [2.74, 5.97, 37.17], [0.64, 7.51, 37.16], [0.65, 5.96, 35.09], [2.74, 7.51, 35.1], [2.76, 5.97, 33.03], [0.64, 7.49, 33.05], [0.65, 6.0, 30.94], [2.75, 7.55, 31.03], [6.94, 9.04, 41.3], [4.84, 1.37, 41.26], [4.84, 9.04, 39.22], [6.94, 1.37, 39.26], [6.94, 9.04, 37.17], [4.84, 1.37, 37.16], [4.83, 9.05, 35.07], [6.94, 1.36, 35.11], [6.91, 9.05, 33.02], [4.84, 1.39, 32.95], [4.91, 9.02, 30.71], [6.92, 1.44, 31.02], [2.74, 9.04, 41.3], [0.64, 1.37, 41.26], [0.64, 9.04, 39.22], [2.74, 1.37, 39.26], [2.74, 9.04, 37.17], [0.64, 1.37, 37.16], [0.65, 9.05, 35.08], [2.74, 1.38, 35.09], [2.77, 9.04, 33.03], [0.64, 1.4, 33.02], [0.62, 9.03, 31.02], [2.78, 1.29, 31.02], [6.94, 2.91, 41.3], [4.84, 4.44, 41.26], [4.84, 2.9, 39.22], [6.94, 4.44, 39.26], [6.94, 2.9, 37.17], [4.84, 4.44, 37.16], [4.83, 2.9, 35.08], [6.93, 4.43, 35.12], [6.93, 2.89, 33.06], [4.82, 4.42, 32.99], [4.8, 2.94, 30.82], [6.9, 4.41, 31.14], [2.74, 2.91, 41.3], [0.64, 4.44, 41.26], [0.64, 2.9, 39.22], [2.74, 4.44, 39.26], [2.74, 2.9, 37.17], [0.64, 4.44, 37.16], [0.65, 2.91, 35.09], [2.74, 4.43, 35.09], [2.74, 2.91, 33.0], [0.65, 4.43, 32.99], [0.67, 2.88, 30.86], [2.73, 4.5, 30.98]], "relaxed_positions_A": [[4.2, 9.21, 6.88], [4.19, 4.61, 6.88], [1.06, 2.3, 7.14], [7.33, 6.89, 7.14], [1.6, 6.9, 6.7], [6.8, 2.31, 6.7], [8.39, 9.21, 9.23], [8.39, 4.6, 9.24], [5.69, 2.3, 9.23], [2.7, 6.91, 9.23], [5.54, 6.91, 9.22], [2.85, 2.3, 9.22], [4.2, 0.0, 11.67], [4.2, 4.6, 11.67], [1.4, 2.3, 11.67], [6.99, 6.91, 11.67], [1.4, 6.91, 11.67], [6.99, 2.3, 11.67], [8.39, 0.0, 14.09], [8.39, 4.6, 14.09], [5.59, 2.3, 14.09], [2.8, 6.91, 14.09], [5.59, 6.91, 14.09], [2.8, 2.3, 14.09], [4.2, 0.0, 16.51], [4.2, 4.6, 16.51], [1.4, 2.3, 16.51], [6.99, 6.91, 16.51], [1.4, 6.91, 16.51], [6.99, 2.3, 16.51], [8.39, 0.0, 18.93], [8.39, 4.6, 18.93], [5.59, 2.3, 18.93], [2.8, 6.91, 18.93], [5.59, 6.91, 18.93], [2.8, 2.3, 18.93], [4.2, 0.0, 21.35], [4.2, 4.6, 21.35], [1.4, 2.3, 21.35], [6.99, 6.91, 21.35], [1.4, 6.91, 21.35], [6.99, 2.3, 21.35], [8.39, 0.0, 23.78], [8.39, 4.6, 23.78], [5.59, 2.3, 23.78], [2.8, 6.91, 23.78], [5.59, 6.91, 23.78], [2.8, 2.3, 23.78], [4.11, 0.06, 26.2], [4.31, 4.62, 26.28], [1.42, 2.39, 26.18], [6.99, 7.08, 26.19], [1.47, 6.86, 26.18], [6.99, 2.22, 26.16], [0.29, 9.21, 28.46], [8.14, 4.74, 28.3], [5.75, 1.8, 28.61], [2.7, 6.35, 28.74], [5.43, 7.31, 28.64], [2.68, 2.75, 28.76], [6.9, 5.96, 41.32], [4.81, 7.49, 41.28], [4.81, 5.96, 39.24], [6.9, 7.49, 39.28], [6.9, 5.96, 37.19], [4.81, 7.49, 37.18], [4.81, 5.96, 35.08], [6.91, 7.5, 35.13], [6.89, 5.95, 33.08], [4.81, 7.49, 32.91], [4.82, 5.94, 30.81], [6.93, 7.46, 31.08], [2.71, 5.96, 41.32], [0.61, 7.49, 41.28], [0.61, 5.96, 39.24], [2.71, 7.49, 39.28], [2.71, 5.96, 37.19], [0.61, 7.49, 37.18], [0.62, 5.95, 35.1], [2.71, 7.49, 35.12], [2.71, 5.96, 33.06], [0.6, 7.47, 33.05], [0.63, 5.99, 30.92], [2.74, 7.53, 31.06], [6.9, 9.03, 41.32], [4.81, 1.35, 41.28], [4.81, 9.03, 39.24], [6.9, 1.35, 39.28], [6.9, 9.03, 37.19], [4.81, 1.35, 37.18], [4.81, 9.02, 35.07], [6.91, 1.34, 35.13], [6.88, 9.03, 33.06], [4.8, 1.36, 32.93], [4.87, 9.0, 30.7], [6.89, 1.39, 31.06], [2.71, 9.03, 41.32], [0.61, 1.35, 41.28], [0.61, 9.03, 39.24], [2.71, 1.35, 39.28], [2.71, 9.03, 37.19], [0.61, 1.35, 37.18], [0.62, 9.03, 35.1], [2.71, 1.36, 35.11], [2.73, 9.02, 33.06], [0.6, 1.38, 33.02], [0.6, 9.0, 31.02], [2.74, 1.26, 31.04], [6.9, 2.89, 41.32], [4.81, 4.42, 41.28], [4.81, 2.89, 39.24], [6.9, 4.42, 39.28], [6.9, 2.89, 37.19], [4.81, 4.42, 37.18], [4.8, 2.88, 35.1], [6.91, 4.42, 35.14], [6.89, 2.87, 33.09], [4.79, 4.41, 32.99], [4.76, 2.91, 30.86], [6.87, 4.39, 31.16], [2.71, 2.89, 41.32], [0.61, 4.42, 41.28], [0.61, 2.89, 39.24], [2.71, 4.42, 39.28], [2.71, 2.89, 37.19], [0.61, 4.42, 37.18], [0.62, 2.89, 35.1], [2.71, 4.41, 35.11], [2.7, 2.89, 33.02], [0.6, 4.41, 32.98], [0.63, 2.85, 30.87], [2.7, 4.48, 30.99]], "largest_force_eV_per_A": 0.025}, "notes_on_the_results": {"warnings": ["The Fermi level has reached r²SCAN's own valence band, whose carriers hold it back, so the barriers are less sure. The edges are read just behind the relaxed atoms."]}, "run_times": ["structure search with the learned potential PET-MAD and D3 (132 atoms): 205 s on 16 vCPUs (AMD EPYC).", "r²SCAN+rVV10 potentials and edges of a bulk crystal in our DFT code (6 atoms): 6 s on 16 vCPUs (AMD EPYC).", "HSE06 band edges of a bulk crystal in our DFT code (6 atoms): 11 s on 16 vCPUs (AMD EPYC).", "r²SCAN+rVV10 relaxation of a slab in our DFT code, 3 runs (60 to 132 atoms): 73 to 578 s each on 16 vCPUs (Intel Xeon).", "r²SCAN+rVV10 single point of a slab in our DFT code, 3 runs (60 to 132 atoms): 99 to 581 s each on 16 vCPUs (Intel Xeon)."]}